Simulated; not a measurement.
{"formula": "Sr3ZnPdO6", "space_group": "R-3c", "property": "Bader charges", "method": {"name": "r²SCAN, with Bader's analysis of the density", "program": "our DFT code", "known_error": "In our tests on over 100 crystals, our DFT code's and VASP's mean charges of an element differed by 0.01 e in the median, and by about 0.3 e at most, in perchlorates, where our DFT code's match a calculation with all the electrons."}, "notes": ["A Bader charge is not an oxidation state: in a salt it's usually smaller, and in an alloy it also counts how the atoms share the space.", "Our own script averages the atoms' charges, and gives any maximum of the density on a bond between two like atoms of a non-metal or metalloid to those atoms.", "The remaining notes are on the crystal's structure and ground state.", "The gap of an oxide of Zn, Cd, In or tetravalent Sn in r²SCAN is often half the real one."], "values": {"mean_charges_e": {"Sr": 1.6, "Zn": 1.27, "Pd": 1.38, "O": -1.24}, "mean_basin_volumes_Å3": {"Sr": 15.9, "Zn": 10.6, "Pd": 10.4, "O": 13.2}}, "structure": {"cell": {"a": 9.607, "c": 11.12}, "sites": [["Sr", "18e", 0.3658, 0, 0.25], ["Zn", "6a", 0, 0, 0.25], ["Pd", "6b", 0, 0, 0], ["O", "36f", 0.0211, 0.1731, 0.3871]], "relaxed_in": "r²SCAN", "starting_structure": "a guess, made by putting other elements into another crystal's structure, and relaxing or resizing it with learned potentials"}, "ground_state": {"method": "r²SCAN", "program": "our DFT code", "energy_above_hull_meV_per_atom": 0, "magnetic_order": "none"}, "run_times": {"this_property": ["Our DFT code, r²SCAN single point with Bader charges (22 atoms, 128 k-points): 27 s on 4 vCPUs (AMD EPYC)."]}}